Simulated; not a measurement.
{"series": "On CaF₂(111), one Ca atom takes one PMe₃ after another", "what_changes": "their number", "about": "These values are gathered from the members' own records, and the series may have further members that aren't given here. A pair of members is compared in the methods that have both. The methods disagree on it if two put it in opposite orders, each by more than any stated margin, and it's otherwise too close to tell if one is within that margin. Signs are counted likewise. A percentage is null where the mean size is within the margin. Agreement between methods doesn't show that they're right.", "quantities": [{"quantity": "the energy of the whole removal from this site, in eV", "methods_and_checks": ["A model of a step in thermal atomic layer etching. Materials and reagents are varied systematically, so this pair needn't be a known or workable etch. Each value is the energy of its equation's right side less the left, so a large positive one is a very unfavourable step. What isn't in square brackets is a gas. Each gas is the one written molecule, though some would condense or form dimers, as those of Al and Ga do strongly. Plane-wave PAW DFT, with no zero-point terms. Learned potentials proposed the structures, r²SCAN+rVV10 converged them, and any other method is a single point on those. RPBE has no dispersion term, so can put a state that dispersion binds, as it does a large adsorbed molecule, far too high. This sort of step hasn't been checked against measurements on surfaces. With two or more ligands on the atom, one search alone can miss a far lower form. "], "members": [{"member": "1", "note": "[surface] + PMe₃ → [vacancy] + CaF₂(PMe₃).", "r²SCAN+rVV10": 5.67, "HSE06-D3(BJ)": 5.56, "rev-vdW-DF2": 5.13, "RPBE": 4.12, "ωB97M-V": 5.81}, {"member": "2", "note": "[surface] + 2 PMe₃ → [vacancy] + CaF₂(PMe₃)₂.", "r²SCAN+rVV10": 4.88, "HSE06-D3(BJ)": 4.76, "rev-vdW-DF2": 4.43, "RPBE": 3.64, "ωB97M-V": 5.07}], "agreement": {"margin": 0.03, "all methods but RPBE": {"on_each_member's_sign": {"agree": 2, "disagree": 0}, "on_each_pair's_order": {"agree": 1, "disagree": 0}}, "all methods": {"on_each_member's_sign": {"agree": 2, "disagree": 0}, "on_each_pair's_order": {"agree": 1, "disagree": 0}}, "HSE06-D3(BJ) against r²SCAN+rVV10": {"on_each_member's_sign": {"agree": 2, "disagree": 0}, "on_each_pair's_order": {"agree": 1, "disagree": 0}, "mean_difference": -0.115, "mean_absolute_difference_as_percent_of_the_mean_size": 2.2, "mean_absolute_difference_in_changes_between_members_as_percent_of_their_mean_size": 1.3}, "rev-vdW-DF2 against r²SCAN+rVV10": {"on_each_member's_sign": {"agree": 2, "disagree": 0}, "on_each_pair's_order": {"agree": 1, "disagree": 0}, "mean_difference": -0.495, "mean_absolute_difference_as_percent_of_the_mean_size": 9.4, "mean_absolute_difference_in_changes_between_members_as_percent_of_their_mean_size": 11.4}, "ωB97M-V against r²SCAN+rVV10": {"on_each_member's_sign": {"agree": 2, "disagree": 0}, "on_each_pair's_order": {"agree": 1, "disagree": 0}, "mean_difference": 0.165, "mean_absolute_difference_as_percent_of_the_mean_size": 3.1, "mean_absolute_difference_in_changes_between_members_as_percent_of_their_mean_size": 6.3}, "RPBE against r²SCAN+rVV10": {"on_each_member's_sign": {"agree": 2, "disagree": 0}, "on_each_pair's_order": {"agree": 1, "disagree": 0}, "mean_difference": -1.39, "mean_absolute_difference_as_percent_of_the_mean_size": 26.4, "mean_absolute_difference_in_changes_between_members_as_percent_of_their_mean_size": 39.2}}}, {"quantity": "the energy of the whole removal from the bulk crystal, in eV", "methods_and_checks": ["A model of a step in thermal atomic layer etching. Materials and reagents are varied systematically, so this pair needn't be a known or workable etch. Each value is the energy of its equation's right side less the left, so a large positive one is a very unfavourable step. What isn't in square brackets is a gas. Each gas is the one written molecule, though some would condense or form dimers, as those of Al and Ga do strongly. Plane-wave PAW DFT, with no zero-point terms. Learned potentials proposed the structures, r²SCAN+rVV10 converged them, and any other method is a single point on those. RPBE has no dispersion term, so can put a state that dispersion binds, as it does a large adsorbed molecule, far too high. This sort of step hasn't been checked against measurements on surfaces. With two or more ligands on the atom, one search alone can miss a far lower form. "], "members": [{"member": "1", "note": "[Ca's share of the crystal] + PMe₃ → CaF₂(PMe₃).", "r²SCAN+rVV10": 3.74, "HSE06-D3(BJ)": 3.67, "rev-vdW-DF2": 3.34, "RPBE": 2.57, "ωB97M-V": 3.76}, {"member": "2", "note": "[Ca's share of the crystal] + 2 PMe₃ → CaF₂(PMe₃)₂.", "r²SCAN+rVV10": 2.95, "HSE06-D3(BJ)": 2.88, "rev-vdW-DF2": 2.63, "RPBE": 2.08, "ωB97M-V": 3.01}], "agreement": {"margin": 0.03, "all methods but RPBE": {"on_each_member's_sign": {"agree": 2, "disagree": 0}, "on_each_pair's_order": {"agree": 1, "disagree": 0}}, "all methods": {"on_each_member's_sign": {"agree": 2, "disagree": 0}, "on_each_pair's_order": {"agree": 1, "disagree": 0}}, "HSE06-D3(BJ) against r²SCAN+rVV10": {"on_each_member's_sign": {"agree": 2, "disagree": 0}, "on_each_pair's_order": {"agree": 1, "disagree": 0}, "mean_difference": -0.07, "mean_absolute_difference_as_percent_of_the_mean_size": 2.1, "mean_absolute_difference_in_changes_between_members_as_percent_of_their_mean_size": 0.0}, "rev-vdW-DF2 against r²SCAN+rVV10": {"on_each_member's_sign": {"agree": 2, "disagree": 0}, "on_each_pair's_order": {"agree": 1, "disagree": 0}, "mean_difference": -0.36, "mean_absolute_difference_as_percent_of_the_mean_size": 10.8, "mean_absolute_difference_in_changes_between_members_as_percent_of_their_mean_size": 10.1}, "ωB97M-V against r²SCAN+rVV10": {"on_each_member's_sign": {"agree": 2, "disagree": 0}, "on_each_pair's_order": {"agree": 1, "disagree": 0}, "mean_difference": 0.04, "mean_absolute_difference_as_percent_of_the_mean_size": 1.2, "mean_absolute_difference_in_changes_between_members_as_percent_of_their_mean_size": 5.1}, "RPBE against r²SCAN+rVV10": {"on_each_member's_sign": {"agree": 2, "disagree": 0}, "on_each_pair's_order": {"agree": 1, "disagree": 0}, "mean_difference": -1.02, "mean_absolute_difference_as_percent_of_the_mean_size": 30.5, "mean_absolute_difference_in_changes_between_members_as_percent_of_their_mean_size": 38.0}}}]}